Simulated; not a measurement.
{"series": "Ru clusters on monolayer WSe₂", "what_changes": "the number of atoms", "about": "These values are gathered from the members' own records, and the series may have further members that aren't given here. A pair of members is compared in the methods that have both. The methods disagree on it if two put it in opposite orders, each by more than any stated margin, and it's otherwise too close to tell if one is within that margin. Signs are counted likewise. A percentage is null where the mean size is within the margin. Agreement between methods doesn't show that they're right.", "quantities": [{"quantity": "heaped less flat, for the whole cluster (positive if flat is lower), in eV", "methods_and_checks": ["Slab DFT in our DFT code, on the lowest flat and heaped clusters that a search with learned potentials and DFT found. Each semilocal method relaxed those, and any hybrid's or VASP's values are single points. A positive binding is a gain. One that breaks or much stretches a bond of the slab counts as reacted, and is used only where no other was found, or where most clusters react. A cluster is heaped if an atom sits on top of others, or stands over 1.2 Å above one and clearly further from the slab, so an upright one counts. Any other is called flat, and can be tilted, puckered or even three-dimensional. Either may be a saddle. This method missed our own marks against measurements. In r²SCAN+rVV10, dimers' binding on metals had a median error of 47% (0.09 eV; always guessing the measured median gives 34%), too strong in 6 of 14, with the right sign in 10 of 11 changes over 0.1 eV. Lone atoms' binding, nearly all on metals, had a median error of 26% (0.53 eV; always guessing the measured median gives 15%), too strong in 21 of 26, with the right sign in 48 of 62 changes over 0.1 eV. Whether the flat cluster of six is the lower gave the observed wetting in 50 of 59 pairs, and wrongly said 'wets' in 9 and 'does not wet' in 0, while guessing that metals alone are wetted gets 50. No nitride, silica or passivated face was among these. The search can miss a form's lowest cluster, and the slab, its mesh or a sheet's cell can be too small. A search of twice the effort from another seed, on 25 random pairs whose surface mostly stays intact, ended over 0.1 eV lower for 8 of 129 structures and as much higher for 1 (by at most 1.2 eV, or 11% of that one's binding against free atoms). It found 6 forms that the first hadn't, and missed 3. With a denser mesh (and a metal one layer thicker) or a wider sheet, the binding per atom of 12 clusters of four against free atoms moved by at most 0.09 eV (2%). Heaped less flat moved by at most 0.11 eV (10% of its mean size), but for one case whose new search missed the lowest heap, by 2.0 eV."], "members": [{"member": "2 atoms", "note": "Its flat form's atoms differ in height by 1.0 Å, so that form isn't a level layer. A reacted structure lies 2.4 eV lower in r²SCAN+rVV10. Its own record lists doubts.", "r²SCAN+rVV10": 0.37, "HSE06+D3(BJ)": 0.43}, {"member": "3 atoms", "note": "Its flat form's atoms differ in height by 1.1 Å, so that form isn't a level layer. Its own record lists doubts.", "r²SCAN+rVV10": -0.21, "PBEsol": -0.6, "rev-vdW-DF2": -0.47}, {"member": "4 atoms", "note": "Its own record lists doubts.", "r²SCAN+rVV10": -0.64, "PBEsol": -1.17, "rev-vdW-DF2": -0.69, "HSE06+D3(BJ)": -0.25}, {"member": "5 atoms", "note": "Its own record lists doubts.", "r²SCAN+rVV10": -1.71, "PBEsol": -1.89, "rev-vdW-DF2": -1.7}, {"member": "6 atoms", "note": "Its own record lists doubts.", "r²SCAN+rVV10": -2.32, "PBEsol": -2.0, "rev-vdW-DF2": -1.54, "HSE06+D3(BJ)": -2.18}], "agreement": {"margin": 0.05, "all methods": {"on_each_member's_sign": {"agree": 5, "disagree": 0}, "on_each_pair's_order": {"agree": 7, "disagree": 1}}, "PBEsol against r²SCAN+rVV10": {"on_each_member's_sign": {"agree": 4, "disagree": 0}, "on_each_pair's_order": {"agree": 6, "disagree": 0}, "mean_difference": -0.195, "mean_absolute_difference_as_percent_of_the_mean_size": 29.1, "mean_absolute_difference_in_changes_between_members_as_percent_of_their_mean_size": 37.3}, "rev-vdW-DF2 against r²SCAN+rVV10": {"on_each_member's_sign": {"agree": 4, "disagree": 0}, "on_each_pair's_order": {"agree": 5, "disagree": 1}, "mean_difference": 0.12, "mean_absolute_difference_as_percent_of_the_mean_size": 22.5, "mean_absolute_difference_in_changes_between_members_as_percent_of_their_mean_size": 43.0}, "HSE06+D3(BJ) against r²SCAN+rVV10": {"on_each_member's_sign": {"agree": 3, "disagree": 0}, "on_each_pair's_order": {"agree": 3, "disagree": 0}, "mean_difference": 0.197, "mean_absolute_difference_as_percent_of_the_mean_size": 17.7, "mean_absolute_difference_in_changes_between_members_as_percent_of_their_mean_size": 12.3}}}, {"quantity": "binding of the last atom, against a lone adatom, in eV", "methods_and_checks": ["Slab DFT in our DFT code, on the lowest flat and heaped clusters that a search with learned potentials and DFT found. Each semilocal method relaxed those, and any hybrid's or VASP's values are single points. A positive binding is a gain. One that breaks or much stretches a bond of the slab counts as reacted, and is used only where no other was found, or where most clusters react. A cluster is heaped if an atom sits on top of others, or stands over 1.2 Å above one and clearly further from the slab, so an upright one counts. Any other is called flat, and can be tilted, puckered or even three-dimensional. Either may be a saddle. This method missed our own marks against measurements. In r²SCAN+rVV10, dimers' binding on metals had a median error of 47% (0.09 eV; always guessing the measured median gives 34%), too strong in 6 of 14, with the right sign in 10 of 11 changes over 0.1 eV. Lone atoms' binding, nearly all on metals, had a median error of 26% (0.53 eV; always guessing the measured median gives 15%), too strong in 21 of 26, with the right sign in 48 of 62 changes over 0.1 eV. Whether the flat cluster of six is the lower gave the observed wetting in 50 of 59 pairs, and wrongly said 'wets' in 9 and 'does not wet' in 0, while guessing that metals alone are wetted gets 50. No nitride, silica or passivated face was among these. The search can miss a form's lowest cluster, and the slab, its mesh or a sheet's cell can be too small. A search of twice the effort from another seed, on 25 random pairs whose surface mostly stays intact, ended over 0.1 eV lower for 8 of 129 structures and as much higher for 1 (by at most 1.2 eV, or 11% of that one's binding against free atoms). It found 6 forms that the first hadn't, and missed 3. With a denser mesh (and a metal one layer thicker) or a wider sheet, the binding per atom of 12 clusters of four against free atoms moved by at most 0.09 eV (2%). Heaped less flat moved by at most 0.11 eV (10% of its mean size), but for one case whose new search missed the lowest heap, by 2.0 eV."], "members": [{"member": "2 atoms", "note": "Its flat form's atoms differ in height by 1.0 Å, so that form isn't a level layer. A reacted structure lies 2.4 eV lower in r²SCAN+rVV10. Its own record lists doubts.", "r²SCAN+rVV10": 0.69, "PBEsol": 0.58, "rev-vdW-DF2": 0.77, "HSE06+D3(BJ)": 0.43}, {"member": "3 atoms", "note": "Its flat form's atoms differ in height by 1.1 Å, so that form isn't a level layer. Its own record lists doubts.", "r²SCAN+rVV10": 1.82, "PBEsol": 2.47, "rev-vdW-DF2": 2.4}, {"member": "4 atoms", "note": "Its own record lists doubts.", "r²SCAN+rVV10": 2.45, "PBEsol": 2.7, "rev-vdW-DF2": 2.57}, {"member": "5 atoms", "note": "Its own record lists doubts.", "r²SCAN+rVV10": 2.26, "PBEsol": 2.28, "rev-vdW-DF2": 2.62}, {"member": "6 atoms", "note": "Its own record lists doubts.", "r²SCAN+rVV10": 2.58, "PBEsol": 2.44, "rev-vdW-DF2": 2.22}], "agreement": {"margin": 0.05, "all methods": {"on_each_member's_sign": {"agree": 5, "disagree": 0}, "on_each_pair's_order": {"agree": 5, "disagree": 4, "too_close_to_tell": 1}}, "PBEsol against r²SCAN+rVV10": {"on_each_member's_sign": {"agree": 5, "disagree": 0}, "on_each_pair's_order": {"agree": 7, "disagree": 2, "too_close_to_tell": 1}, "mean_difference": 0.134, "mean_absolute_difference_as_percent_of_the_mean_size": 11.9, "mean_absolute_difference_in_changes_between_members_as_percent_of_their_mean_size": 44.0}, "rev-vdW-DF2 against r²SCAN+rVV10": {"on_each_member's_sign": {"agree": 5, "disagree": 0}, "on_each_pair's_order": {"agree": 6, "disagree": 3, "too_close_to_tell": 1}, "mean_difference": 0.156, "mean_absolute_difference_as_percent_of_the_mean_size": 15.3, "mean_absolute_difference_in_changes_between_members_as_percent_of_their_mean_size": 49.0}}}, {"quantity": "energy per atom over the bulk metal, in eV", "methods_and_checks": ["Slab DFT in our DFT code, on the lowest flat and heaped clusters that a search with learned potentials and DFT found. Each semilocal method relaxed those, and any hybrid's or VASP's values are single points. A positive binding is a gain. One that breaks or much stretches a bond of the slab counts as reacted, and is used only where no other was found, or where most clusters react. A cluster is heaped if an atom sits on top of others, or stands over 1.2 Å above one and clearly further from the slab, so an upright one counts. Any other is called flat, and can be tilted, puckered or even three-dimensional. Either may be a saddle. This method missed our own marks against measurements. In r²SCAN+rVV10, dimers' binding on metals had a median error of 47% (0.09 eV; always guessing the measured median gives 34%), too strong in 6 of 14, with the right sign in 10 of 11 changes over 0.1 eV. Lone atoms' binding, nearly all on metals, had a median error of 26% (0.53 eV; always guessing the measured median gives 15%), too strong in 21 of 26, with the right sign in 48 of 62 changes over 0.1 eV. Whether the flat cluster of six is the lower gave the observed wetting in 50 of 59 pairs, and wrongly said 'wets' in 9 and 'does not wet' in 0, while guessing that metals alone are wetted gets 50. No nitride, silica or passivated face was among these. The search can miss a form's lowest cluster, and the slab, its mesh or a sheet's cell can be too small. A search of twice the effort from another seed, on 25 random pairs whose surface mostly stays intact, ended over 0.1 eV lower for 8 of 129 structures and as much higher for 1 (by at most 1.2 eV, or 11% of that one's binding against free atoms). It found 6 forms that the first hadn't, and missed 3. With a denser mesh (and a metal one layer thicker) or a wider sheet, the binding per atom of 12 clusters of four against free atoms moved by at most 0.09 eV (2%). Heaped less flat moved by at most 0.11 eV (10% of its mean size), but for one case whose new search missed the lowest heap, by 2.0 eV."], "members": [{"member": "2 atoms", "note": "Its flat form's atoms differ in height by 1.0 Å, so that form isn't a level layer. A reacted structure lies 2.4 eV lower in r²SCAN+rVV10. Its own record lists doubts.", "r²SCAN+rVV10": 4.16, "PBEsol": 4.41, "rev-vdW-DF2": 4.25}, {"member": "3 atoms", "note": "Its flat form's atoms differ in height by 1.1 Å, so that form isn't a level layer. Its own record lists doubts.", "r²SCAN+rVV10": 3.67, "PBEsol": 3.68, "rev-vdW-DF2": 3.58}, {"member": "4 atoms", "note": "Its own record lists doubts.", "r²SCAN+rVV10": 3.27, "PBEsol": 3.26, "rev-vdW-DF2": 3.2}, {"member": "5 atoms", "note": "Its own record lists doubts.", "r²SCAN+rVV10": 3.06, "PBEsol": 3.09, "rev-vdW-DF2": 2.97}, {"member": "6 atoms", "note": "Its own record lists doubts.", "r²SCAN+rVV10": 2.87, "PBEsol": 2.95, "rev-vdW-DF2": 2.88}], "agreement": {"margin": 0.04, "all methods": {"on_each_member's_sign": {"agree": 5, "disagree": 0}, "on_each_pair's_order": {"agree": 10, "disagree": 0}}, "PBEsol against r²SCAN+rVV10": {"on_each_member's_sign": {"agree": 5, "disagree": 0}, "on_each_pair's_order": {"agree": 10, "disagree": 0}, "mean_difference": 0.072, "mean_absolute_difference_as_percent_of_the_mean_size": 2.2, "mean_absolute_difference_in_changes_between_members_as_percent_of_their_mean_size": 18.5}, "rev-vdW-DF2 against r²SCAN+rVV10": {"on_each_member's_sign": {"agree": 5, "disagree": 0}, "on_each_pair's_order": {"agree": 10, "disagree": 0}, "mean_difference": -0.03, "mean_absolute_difference_as_percent_of_the_mean_size": 2.1, "mean_absolute_difference_in_changes_between_members_as_percent_of_their_mean_size": 14.4}}}]}